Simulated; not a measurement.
{"material": "amorphous As₂₂Si₇Te₇₁", "family": "chalcogenide glasses", "design": {"Ge": 0, "As": 22, "Sb": 0, "Si": 7, "Ga": 0, "chalcogens": {"Te": 100}}, "nominal_atomic_percent": {"As": 22, "Si": 7, "Te": 71.0}, "method": "One small cell of this glass, which a learned potential quenched from the melt. r²SCAN-D3 in the DFT code relaxed the atoms without spin, in a cell whose volume the potential had set, and HSE06 was run on the result. A gap lies between a cell's highest filled and lowest empty levels at Γ. The gap without tail states leaves about four orbitals per hundred atoms out of each band. The formation energy is from the elements' crystals, with no correction. The quench is many orders of magnitude faster than any real melt's, and the glass has no hydrogen or pores, so a deposited film may be denser or lighter. This composition may crystallise or unmix when it is really melted. In tests r²SCAN-D3 lowered the potential's resting cells by 20 to 75 meV/atom, so the potential's structures are approximate.", "check_against_measurements": "None of these values has been checked against measurements.", "atoms_in_the_cell": {"As": 18, "Si": 6, "Te": 58}, "shows_crystalline_order": false, "formation_energy_ev_per_atom": 0.092, "r2scan_gap_ev": 0.422, "r2scan_gap_without_tail_states_ev": 0.99, "hse06_gap_ev": 0.669, "hse06_gap_without_tail_states_ev": 1.33, "relaxation": {"converged": true, "steps": 13, "energy_change_ev": -2.754, "largest_force_left_ev_per_angstrom": 0.058}, "structure_from_the_learned_potential": {"cubic_cell_side_angstrom": 14.071, "positions_angstrom": {"As": [[12.78, 8.467, 13.929], [0.225, 2.191, 1.232], [3.952, 6.598, 0.564], [2.465, 0.605, 12.687], [5.113, 6.833, 8.254], [4.196, 1.708, 11.283], [0.556, 12.639, 5.623], [1.334, 7.147, 5.078], [5.813, 1.355, 2.027], [10.581, 3.268, 2.607], [0.71, 3.929, 13.548], [3.682, 7.974, 5.069], [9.469, 11.723, 13.852], [5.651, 8.377, 14.012], [10.393, 0.864, 3.255], [12.368, 4.677, 13.511], [13.366, 13.515, 13.586], [5.263, 3.326, 12.905]], "Si": [[1.874, 5.793, 6.951], [0.4, 8.977, 6.305], [11.997, 2.727, 0.776], [2.264, 8.118, 13.917], [6.198, 7.02, 12.112], [12.398, 3.495, 4.146]], "Te": [[3.746, 9.562, 2.955], [10.882, 10.46, 1.623], [0.191, 2.48, 11.38], [10.671, 8.884, 7.902], [8.75, 9.667, 12.314], [12.05, 6.402, 1.373], [0.53, 7.367, 12.284], [2.12, 10.777, 6.695], [3.619, 1.145, 4.237], [7.974, 7.722, 2.092], [1.941, 12.748, 10.937], [5.856, 12.0, 4.91], [12.276, 1.159, 5.092], [11.016, 11.0, 6.109], [11.087, 8.261, 11.768], [3.924, 2.928, 1.047], [0.592, 3.939, 3.139], [12.866, 11.404, 12.047], [3.756, 4.259, 6.189], [6.007, 10.31, 7.083], [7.208, 11.791, 1.182], [10.805, 12.309, 10.387], [12.831, 9.687, 4.489], [8.176, 11.003, 3.705], [6.4, 8.379, 9.994], [5.934, 12.403, 12.339], [6.954, 2.991, 3.842], [3.956, 0.198, 6.948], [4.001, 5.569, 12.129], [1.226, 0.468, 7.331], [8.374, 0.915, 4.955], [12.112, 0.236, 9.007], [7.715, 6.906, 6.168], [9.989, 2.051, 8.988], [8.169, 11.634, 8.371], [7.265, 0.12, 8.595], [7.989, 1.656, 0.38], [2.534, 7.216, 8.924], [11.376, 4.234, 10.13], [0.03, 4.188, 7.557], [5.872, 4.488, 9.254], [4.006, 13.29, 0.285], [2.459, 3.113, 9.84], [9.69, 6.773, 4.214], [7.468, 5.166, 1.174], [11.148, 0.898, 13.338], [3.756, 9.758, 12.709], [8.246, 5.586, 12.528], [11.97, 5.215, 5.943], [13.367, 8.308, 8.481], [7.91, 4.369, 7.339], [1.823, 13.326, 3.333], [4.438, 12.746, 9.726], [4.555, 5.736, 3.969], [9.579, 6.283, 9.764], [1.181, 9.13, 1.889], [12.943, 12.388, 1.872], [7.59, 0.589, 11.856]]}}, "structure_relaxed_by_dft": {"cubic_cell_side_angstrom": 14.071, "positions_angstrom": {"As": [[12.847, 8.426, 13.843], [0.059, 2.225, 1.396], [3.852, 6.655, 0.381], [2.503, 0.271, 12.732], [5.41, 6.581, 7.971], [4.098, 1.504, 11.262], [0.614, 12.638, 5.581], [1.355, 7.374, 4.866], [5.458, 1.225, 2.416], [10.346, 3.191, 2.905], [0.311, 3.889, 13.571], [3.737, 8.031, 4.594], [9.369, 11.71, 0.014], [5.722, 8.121, 13.715], [10.152, 0.759, 3.497], [12.027, 4.749, 13.781], [13.308, 13.686, 14.067], [5.178, 3.081, 12.942]], "Si": [[1.985, 5.995, 6.684], [0.564, 9.166, 6.232], [11.833, 2.806, 1.095], [2.293, 8.255, 13.557], [6.317, 6.627, 11.944], [12.207, 3.379, 4.391]], "Te": [[3.754, 9.609, 2.507], [10.918, 10.418, 1.676], [13.936, 2.176, 11.595], [10.927, 8.876, 7.807], [8.818, 9.669, 12.416], [12.667, 6.466, 1.569], [0.473, 7.282, 12.114], [2.375, 10.904, 6.506], [3.043, 1.541, 4.158], [7.944, 7.497, 1.861], [1.88, 12.548, 10.86], [5.887, 11.565, 4.723], [12.118, 1.076, 5.373], [11.161, 11.125, 6.142], [11.187, 8.458, 11.684], [3.797, 2.824, 1.157], [0.325, 3.973, 3.313], [12.89, 11.747, 12.359], [3.926, 4.549, 5.904], [6.213, 10.534, 7.23], [7.184, 11.26, 1.425], [10.801, 12.363, 10.65], [12.846, 9.64, 4.534], [8.539, 11.025, 3.88], [6.706, 8.02, 9.866], [6.114, 12.173, 12.422], [6.66, 2.973, 4.051], [3.916, 0.394, 7.282], [4.016, 5.29, 12.074], [1.16, 0.482, 7.234], [8.129, 1.0, 5.198], [11.369, 0.269, 8.813], [8.109, 7.364, 5.975], [9.69, 2.296, 9.66], [8.335, 12.07, 8.134], [7.134, 0.384, 8.879], [7.836, 1.21, 0.901], [2.968, 7.142, 8.741], [11.77, 4.214, 10.231], [0.031, 4.752, 7.697], [6.287, 4.173, 8.797], [4.153, 12.982, 0.153], [2.107, 2.781, 10.052], [9.823, 6.946, 3.831], [7.412, 4.902, 0.964], [11.105, 0.995, 13.543], [4.003, 9.415, 12.107], [8.33, 5.203, 12.425], [12.022, 5.395, 5.959], [13.597, 9.099, 8.554], [8.611, 4.85, 7.318], [1.734, 13.387, 3.241], [4.286, 12.773, 9.547], [4.085, 5.701, 3.36], [9.898, 6.198, 9.583], [1.171, 9.601, 1.284], [12.821, 12.486, 2.287], [7.476, 0.529, 12.223]]}}, "run_times": ["a learned potential's quench at 0.5 K/ps in LAMMPS, 4 melts to a run, 4 runs (400 atoms): 4,513 to 5,137 s each on 4 vCPUs (Intel Xeon).", "a learned potential's quench of 6 small cells in LAMMPS (82 atoms): 162 s on 4 vCPUs (Intel Xeon).", "r²SCAN-D3 relaxation, 6 runs (80 to 82 atoms): 245 to 471 s each on 16 vCPUs (AMD EPYC, Intel Xeon).", "r²SCAN-D3 single point, 6 runs (80 to 82 atoms): 10 to 17 s each on 16 vCPUs (AMD EPYC, Intel Xeon).", "HSE06 single point, 6 runs (80 to 82 atoms): 35 to 65 s each on 16 vCPUs (AMD EPYC, Intel Xeon)."]}